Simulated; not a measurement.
{"capacitor": "A film of wurtzite Al₀.₆₇Sc₀.₃₃N (0001), 8 cation planes thick, at the polar bulk's lattice, between Pt(111) electrodes, polarised upwards, with one added H atom in the layer of cation plane 4", "model": "It's a periodic stack at 0 K, which starts as one domain with abrupt, coherent interfaces, though the search may move their outermost anions. One slab of the electrode joins the film's top to the next image's bottom, which shorts the capacitor. The cell's area is 55.3 Å², each plane has 6 of the film's cations, and the electrodes are strained onto it. The alloy is one ordered arrangement, with the same composition in every layer, and its rarer cations in zigzag chains of neighbours across the film, so its gap can differ from a random alloy's. Unless a change is named, the film starts stoichiometric, in whole bilayers. Polarisation is counted from the flat, layered form's, so it points to the metal-polar face.", "method": "Plane-wave PAW DFT in VASP 6.6.1 at 520 eV, with 3 irreducible k-points, Gaussian smearing of 0.15 eV and no spin. For each face the learned potential PET-MAD proposed structures, from a basin-hopping search of the registry and the outermost atoms' places, at one orientation of the electrode. Where it found several low ones, they were ranked by three DFT steps each, in a film of 6 cation planes whose middle was held as in the bulk. The whole stack's atoms and its third cell vector were then relaxed in r²SCAN+rVV10, with PET-MAD proposing the steps. Every other method is a single point on that structure. In that relaxed stack PET-MAD tried 24 places for the atom. After three DFT steps its best starts had 0.00 eV and 0.04 eV over the one that was relaxed in r²SCAN+rVV10, as a neutral cell. The defect repeats every 55 Å² (1.8×10¹⁴ cm⁻²), with its nearest image 5.6 Å away. A defect can trade electrons with the electrodes, and a charged one is then a sheet of charge, which can cost more than a dilute one would. The H comes from H₂ at 0 K, with no zero-point energy or correction of the molecule's binding. Where atoms took each other's sites, the defect is given where it ended. The bands' shifts are those of the electrostatic potential at the cations. A barrier is the distance from the Fermi level to the film's band edge, extrapolated to its outermost cations along the straight line of the electrostatic potential at its middle's atoms, whose slope is the field. In a polar (001) fluorite that line is fitted with a tail from each face, which falls to 31% a plane, so its field is the one that the middle would have without the faces' distortions. r²SCAN+rVV10's edges are those of a crystal that repeats the film's middle, on a Γ-centred mesh and without spin–orbit coupling. A layer's offset is null where it lacks a fifth or more of the bulk's anions.", "known_errors": "These energies have no measured values to be checked against. Faces of nearly the same energy can have very different barriers, and the search can miss a lower one. Between HfO₂, Hf₀.₅Zr₀.₅O₂ and ZrO₂ on one electrode, beyond the usual shift between those films, 30% of the barriers differed by over 0.25 eV (14% of their mean), and the worst by 2.5 eV, which can reverse the change on switching. So such a difference may come from the face that was found, and not from the film or electrode.", "numerical_checks": "The relaxation took 4 DFT points, and left a largest force of 0.021 eV/Å. A single point with spin ended with moments of up to 0.17 µB, on Pt, and an energy 0.017 eV a cell lower.", "the_film's_bulk": {"lattice": "stress-free", "atoms_in_its_cell": 12, "that_cell's_r²SCAN+rVV10_edges_A": [5.636, 5.657, 4.96], "angles_deg": [90.0, 90.0, 119.9], "gaps_eV": {"r²SCAN+rVV10": 3.28, "PBEsol": 2.8, "LDA": 2.75, "RPBE": 2.94, "TASK": 3.93, "HSE06": 4.2}, "the_polar_phase's_r²SCAN+rVV10_polarisation_across_the_film_uC_per_cm2": 106.3, "its_PBEsol_optical_permittivity": 5.7}, "the_electrodes": {"crystal": "fcc Pt", "face": "Pt(111)", "r²SCAN+rVV10_bulk_a_b_c_A": [3.935, 3.935, 3.935], "principal_strains_to_fit_the_film_percent": [1.8, 1.3], "atomic_planes": 5, "atoms_in_its_first_plane": {"Pt": 8}}, "energy_to_make_it_eV": {"r²SCAN+rVV10": 0.55, "PBEsol": 0.44, "LDA": 0.3, "RPBE": 0.7, "the_methods_agree_in_sign": "yes", "PBEsol_on_a_finer_k-mesh": 0.44, "r²SCAN+rVV10_with_spin": 0.55}, "without_the_defect": {"outcome": "It stays polar, with 102% of the bulk's polarisation across its middle.", "r²SCAN+rVV10_barriers_at_the_bottom_and_top_eV": {"for_electrons": [1.89, 2.22], "for_holes": [1.45, 1.12]}, "r²SCAN+rVV10_upward_field_MV_per_cm": 1.9}, "r²SCAN+rVV10_surroundings": {"the_moved_or_added_atom": {"height_above_the_bottom_cation_plane_A": 6.44, "its_nearest_atoms_A": "N 1.03; Al 2.10; Al 2.10; Sc 2.18; N 2.41; N 2.41; N 2.70; N 2.70", "Bader_charge_e": 0.36}, "electrons_that_the_electrode's_own_atoms_gain_at_the_bottom_and_top_by_Bader": [0.17, 0.15], "cation_planes_from_the_bottom": {"height_A": [0.0, 2.49, 4.94, 7.5, 10.01, 12.52, 15.01, 17.56], "cations'_offset_above_their_layer's_anions_A": [0.38, 0.45, 0.44, 0.54, 0.55, 0.55, 0.55, 0.6], "that_offset_in_the_bulk_A": [0.5, 0.5, 0.5, 0.5, 0.5, 0.5, 0.5, 0.5], "states_at_the_Fermi_level_per_eV_and_cation": [0.02, 0.0036, 0.00049, 9.8e-05, 0.00026, 0.00059, 0.0082, 0.017], "cations'_mean_Bader_charge_e": [2.23, 2.23, 2.23, 2.23, 2.23, 2.22, 2.23, 2.18], "that_offset_without_the_defect_A": [0.44, 0.52, 0.52, 0.51, 0.51, 0.51, 0.51, 0.56], "the_defect's_shift_of_the_bands_against_the_Fermi_level_eV": [-0.22, -0.38, -0.52, -0.87, -0.62, -0.46, -0.27, -0.12]}}, "r²SCAN+rVV10_structure": {"formula": "Sc16N48Al32Pt40H1", "cell_A": [[5.636, 0.0, 0.0], [0.0, 9.81, 0.0], [1.678, -0.737, 31.544]], "only_these_atoms_are_printed": "those within 4.5 Å of the defect", "atoms_x_y_z_A": "N 5.58 0.03 2.24; Al 4.77 1.74 2.54; Al 4.77 8.13 2.54; N 4.69 1.83 4.44; N 4.69 8.05 4.44; N 2.14 0.03 4.59; Sc 0.07 0.03 4.61; Al 2.91 1.71 5.00; Al 2.91 8.16 5.00; Al 0.09 3.26 5.03; Al 0.09 6.61 5.04; H 4.54 0.03 6.44; N 2.96 1.78 6.91; N 2.96 8.09 6.91; N 0.15 3.15 6.93; N 0.15 6.72 6.93; N 5.40 0.03 7.00; Sc 1.93 0.03 7.37; Al 1.93 3.26 7.53; Al 1.93 6.61 7.53; Al 4.71 1.79 7.57; Al 4.71 8.08 7.57; N 4.66 1.80 9.42; N 4.66 8.07 9.42; N 2.03 0.03 9.52; Al 2.86 1.70 10.02; Al 2.86 8.17 10.02; Sc 5.61 0.03 10.03"}, "run_times": ["r²SCAN+rVV10 relaxation of the film's bulk crystal in VASP (12 atoms): 1,844 s on 32 vCPUs (AMD EPYC).", "r²SCAN+rVV10, PBEsol, LDA, RPBE, TASK band edges of the film's bulk crystal in VASP (12 atoms): 82 s on 32 vCPUs (Intel Xeon).", "HSE06 band edges of the film's bulk crystal in VASP (12 atoms): 927 s on 32 vCPUs (AMD EPYC).", "r²SCAN+rVV10 Berry phases and PBEsol optical permittivity of the film's bulk crystal in VASP (12 atoms): 672 s on 32 vCPUs (AMD EPYC).", "r²SCAN+rVV10 relaxation of an electrode's bulk crystal in VASP (4 atoms): 309 s on 16 vCPUs (AMD EPYC).", "r²SCAN+rVV10 relaxation and single points of a molecule in VASP (2 atoms): 117 s on 16 vCPUs (AMD EPYC).", "search for an interface's structure with the learned potential PET-MAD, 2 runs (88 atoms): 387 to 503 s each on 32 vCPUs (AMD EPYC, Intel Xeon).", "first relaxation of a capacitor with the learned potential PET-MAD, 7 runs (112 to 136 atoms): 14 to 24 s each on 8 vCPUs (AMD EPYC).", "r²SCAN+rVV10 relaxation of a capacitor in VASP, with steps from PET-MAD, 10 runs (112 to 137 atoms): 915 to 3,199 s each on 32 vCPUs (AMD EPYC, Intel Xeon).", "search for a defect's site with the learned potential PET-MAD (136 atoms): 84 s on 32 vCPUs (Intel Xeon).", "r²SCAN+rVV10 single point of a capacitor in VASP, with Bader charges by critic2, 2 runs (136 to 137 atoms): 992 to 1,056 s each on 32 vCPUs (AMD EPYC).", "PBEsol, LDA, RPBE single points of a capacitor in VASP, 2 runs (136 to 137 atoms): 772 to 996 s each on 32 vCPUs (AMD EPYC, Intel Xeon).", "PBEsol single point of a capacitor in VASP, 2 runs (136 to 137 atoms): 845 to 1,068 s each on 32 vCPUs (AMD EPYC, Intel Xeon).", "r²SCAN+rVV10 single point of a capacitor with spin in VASP, 2 runs (136 to 137 atoms): 1,850 to 4,445 s each on 32 vCPUs (Intel Xeon).", "TASK single point of a capacitor in VASP (136 atoms): 928 s on 32 vCPUs (Intel Xeon).", "r²SCAN+rVV10 band edges and Berry phase of a crystal that repeats the film's middle in VASP (12 atoms): 83 s on 32 vCPUs (AMD EPYC)."]}